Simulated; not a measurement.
{"material": "P-3m1 HfS₂(0001) on R-3 BaSnF₆(11-20)", "family": "junctions of semiconductors and insulators", "design": {"substrate": "BaSnF6", "film": "HfS2", "fit": 1}, "method": "One abrupt interface between two stoichiometric slabs in vacuum, at 0 K, with the film strained to the substrate. Indices are on the axes of each space group's standard setting. Each crystal was relaxed beforehand in r²SCAN+rVV10 in VASP. The learned potential PET-MAD ranked its faces and endings, and with D3 chose the arrangement, and but for magnetic metals and some other magnets set the film's thinning and inner displacements and each slab's far face, which DFT holds as they are. r²SCAN+rVV10 in our DFT code (PAW, 480 eV, dipole correction) relaxed up to 6 Å on each side of the interface, and the same atoms of each slab alone, for up to three pairs of endings. The values are those of the pair with the highest work of separation less the cost of its two cuts, which is the potential's less what the bare slabs gain in DFT. Band edges are those of the unstrained bulk crystals in HSE06, plus any spin–orbit shift from r²SCAN in VASP, lined up by the atoms' potentials in each slab's middle, and followed to the interface along any field there.", "check_against_measurements": {"summary": "The valence offsets were compared with published measurements on 103 pairs, whatever face was measured, and the conduction offsets on 40, many of them derived from measured gaps. They were 0.91 and 0.93 eV off (root mean square). Half of the valence offsets were within 0.38 eV, but 19 missed by over 1 eV, and the worst by 3.9 eV. Sorted afterwards, those with a face that is said to be made neutral by a partly filled plane, or with a warning of a field, did no better than predicting no change, and those with a gap of over 6 eV were about 1.2 eV off. The work and the dipole are unchecked. About a fifth of the library was added after this comparison: most of its magnets, ordered alloys and semimetals, every crystal of over 24 atoms, and those with Pr, Nd or a noble gas.", "properties": {"valence offset": {"bar": "missed, with a mean error in a change of 0.92 eV, against a bar of 0.35 and 1.76 for predicting no change", "least_change_taken_as_resolved": "0.95 eV"}, "conduction offset": {"bar": "missed, with a mean error in a change of 0.70 eV, against a bar of 0.35 and 1.42 for predicting no change", "least_change_taken_as_resolved": "0.95 eV"}}}, "warnings": ["Nothing tests how far the two crystals would react in time, or whether this interface could be grown. Other faces, endings or oxygen contents can give very different values."], "substrate": {"formula": "BaSnF6", "space_group": "R-3", "lattice_lengths_A": [7.32, 7.32, 7.318], "face": "(11-20)", "cells_in_the_ending": 1, "outer_planes_before_relaxing": "F, F at 0.4 Å, F at 1.1 Å, BaSn at 1.5 Å", "on_the_relaxed_bare_face": "each element's outermost atom lies at a depth of 0.0 Å for F, 1.4 Å for Sn and 1.6 Å for Ba", "hse06_gap_eV": 7.75, "r2scan_rvv10_gap_without_spin_orbit_coupling_eV": 6.27, "spin_orbit_coupling_included": true, "bare_ionisation_energy_eV": 11.16, "bare_electron_affinity_eV": 3.41}, "film": {"formula": "HfS2", "space_group": "P-3m1", "lattice_lengths_A": [3.63, 3.63, 5.885], "face": "(0001)", "cells_in_the_ending": 1, "outer_planes_before_relaxing": "S, Hf at 1.4 Å, S at 2.9 Å", "on_the_relaxed_bare_face": "each element's outermost atom lies at a depth of 0.0 Å for S and 1.4 Å for Hf", "note": "The lattice lengths are the unstrained crystal's, and the bare levels the strained film's.", "hse06_gap_eV": 1.85, "r2scan_rvv10_gap_without_spin_orbit_coupling_eV": 1.33, "spin_orbit_coupling_included": true, "bare_ionisation_energy_eV": 6.86, "bare_electron_affinity_eV": 5.01}, "fit": "8 cells of HfS₂(0001) on 3 of BaSnF₆(11-20), with [11-20] along [0001], in 92.8 Å² and 216 atoms; the film is strained by +0.8% and +0.8% in the plane and −0.3% along its normal", "values": {"valence_offset_eV": 4.11, "conduction_offset_eV": -1.8, "work_of_separation_J_per_m2": 0.22, "shortest_distance_across_A": 2.94, "interface_dipole_eV": -0.19, "alignment": "straddling (type I), with the lower conduction edge in HfS₂ and the higher valence edge in HfS₂"}, "standard_errors": {}, "definitions": {"valence_offset_eV": "The film's valence edge less the substrate's.", "conduction_offset_eV": "The film's conduction edge less the substrate's.", "work_of_separation_J_per_m2": "The energy to part the interface into two relaxed slabs, with the film still strained.", "shortest_distance_across_A": "The shortest distance between an atom of the substrate and one of the film.", "interface_dipole_eV": "How far joining raises the film's levels against the substrate's, from where a common vacuum level puts them."}, "search": ["the learned potential PET-MAD, with D3's dispersion, relaxed 32 placings, and has a work of separation of 0.26 J/m² for this one", "BaSnF₆ ends, before relaxing and in one cell of its face, in F, F at 0.4 Å, F at 1.1 Å, BaSn at 1.5 Å", "HfS₂ ends, before relaxing and in one cell of its face, in S, Hf at 1.4 Å, S at 2.9 Å"], "other_endings": [], "bonding": "shortest distance across 2.94 Å (S–F, the film's atom first); contacts within 1.17 times their covalent radii and 0.7 Å of both atoms' shortest: none", "structure": {"cell_A": [[3.659, 6.338, 0.0], [-10.981, 6.338, 0.0], [0.0, 0.0, 53.76]], "symbols": "F F F Ba Sn F F F F F F Ba Sn F F F F F F Ba Sn F F F F F F Ba Sn F F F F F F Ba Sn F F F F F F Ba Sn F F F F F F Ba Sn F F F F F F Ba Sn F F F F F F Ba Sn F F F F F F Ba Sn F F F F F F Ba Sn F F F F F F Ba Sn F F F F F F Ba Sn F F F F F F Ba Sn F F F F F F Ba Sn F F F S Hf S S Hf S S Hf S S Hf S S Hf S S Hf S S Hf S S Hf S S Hf S S Hf S S Hf S S Hf S S Hf S S Hf S S Hf S S Hf S S Hf S S Hf S S Hf S S Hf S S Hf S S Hf S S Hf S S Hf S S Hf S S Hf S S Hf S S Hf S S Hf S S Hf S S Hf S S Hf S", "substrate_atoms": 120, "positions_from_the_learned_potential_A": [[-5.25, 8.47, 6.61], [-6.45, 3.86, 6.92], [-5.06, 11.33, 7.6], [-6.08, 6.33, 8.18], [-4.3, 9.52, 7.96], [-3.48, 7.75, 8.4], [-5.79, 9.0, 9.17], [-3.37, 10.38, 9.52], [-9.48, 5.48, 10.28], [-2.09, 6.84, 10.7], [-4.34, 8.13, 11.35], [-1.84, 9.51, 11.72], [-8.54, 6.33, 11.8], [-4.2, 10.86, 12.2], [-6.46, 12.16, 12.87], [-2.71, 7.21, 13.28], [-5.22, 8.63, 13.94], [-6.36, 3.68, 14.35], [-8.61, 4.98, 15.03], [-6.1, 6.34, 15.44], [-4.27, 9.51, 15.44], [-3.59, 7.69, 15.86], [-5.85, 8.99, 16.53], [-6.98, 4.04, 16.94], [-5.83, 11.8, 17.6], [-2.09, 6.85, 18.01], [-4.34, 8.15, 18.69], [-1.83, 9.51, 19.12], [-8.54, 6.34, 19.08], [-7.86, 4.55, 19.54], [-10.1, 5.85, 20.19], [-2.73, 7.19, 20.61], [-5.18, 8.62, 21.35], [-2.75, 9.99, 21.7], [-5.04, 11.27, 22.52], [-6.14, 6.33, 22.68], [-4.25, 9.47, 22.9], [-3.52, 7.66, 23.31], [-5.79, 8.81, 23.92], [-6.93, 4.14, 24.26], [0.85, 2.13, 6.61], [-7.67, 10.2, 6.92], [1.04, 4.99, 7.6], [-7.3, 12.66, 8.18], [1.8, 3.18, 7.96], [-8.36, 7.75, 8.4], [0.31, 2.67, 9.17], [-8.25, 10.38, 9.52], [0.28, 5.48, 10.28], [-6.97, 6.84, 10.7], [-9.22, 8.13, 11.35], [-6.72, 9.51, 11.72], [1.22, 6.33, 11.8], [1.9, 4.52, 12.2], [-0.36, 5.83, 12.87], [-7.59, 7.21, 13.28], [0.88, 2.3, 13.94], [-7.58, 10.02, 14.35], [1.15, 4.98, 15.03], [3.66, 6.34, 15.44], [1.83, 3.17, 15.44], [-8.47, 7.69, 15.86], [0.26, 2.66, 16.53], [-8.2, 10.38, 16.94], [0.27, 5.47, 17.6], [-6.97, 6.85, 18.01], [-9.22, 8.15, 18.69], [-6.71, 9.51, 19.12], [1.22, 6.34, 19.08], [1.89, 4.54, 19.53], [-0.35, 5.84, 20.19], [-7.62, 7.2, 20.61], [0.94, 2.33, 21.37], [-7.6, 10.04, 21.68], [1.06, 4.97, 22.49], [0.03, 0.07, 22.69], [-9.08, 9.54, 22.89], [-8.36, 7.73, 23.3], [0.41, 2.58, 24.0], [-8.09, 10.64, 24.2], [-0.37, 8.47, 6.61], [-1.57, 3.86, 6.92], [-3.84, 4.99, 7.6], [-1.2, 6.33, 8.18], [-3.08, 3.18, 7.96], [-2.26, 1.41, 8.4], [-4.57, 2.67, 9.17], [-2.15, 4.04, 9.52], [-4.6, 5.48, 10.28], [2.79, 6.84, 10.7], [0.54, 8.13, 11.35], [-0.62, 3.17, 11.72], [-3.66, 6.33, 11.8], [-2.98, 4.52, 12.2], [-5.24, 5.83, 12.87], [-1.49, 0.87, 13.28], [-0.34, 8.63, 13.94], [-1.48, 3.68, 14.35], [-3.73, 4.98, 15.03], [-1.22, 6.34, 15.44], [-3.05, 3.17, 15.44], [1.29, 7.69, 15.86], [-0.97, 8.99, 16.53], [-2.1, 4.04, 16.94], [-4.61, 5.47, 17.6], [-0.87, 0.51, 18.01], [-3.12, 1.81, 18.69], [-0.61, 3.17, 19.12], [-3.66, 6.34, 19.08], [-2.99, 4.54, 19.54], [-5.24, 5.84, 20.18], [-1.5, 0.86, 20.6], [-0.28, 8.6, 21.33], [-1.52, 3.68, 21.71], [-3.87, 4.9, 22.46], [-1.25, 6.33, 22.7], [-3.03, 3.14, 22.87], [-2.23, 1.38, 23.32], [-0.9, 8.77, 23.89], [-2.13, 4.21, 24.25], [-6.6, 4.02, 47.15], [-2.94, 8.23, 45.73], [-4.77, 9.3, 44.31], [-6.59, 4.02, 41.3], [-2.93, 8.25, 39.88], [-4.76, 9.3, 38.45], [-6.59, 4.02, 35.43], [-2.93, 8.25, 34.01], [-4.76, 9.3, 32.59], [-6.6, 4.03, 29.58], [-2.93, 8.24, 28.18], [-4.77, 9.28, 26.77], [-6.6, 10.35, 47.15], [-6.6, 8.23, 45.73], [-8.43, 9.3, 44.31], [-6.59, 10.36, 41.3], [-6.59, 8.25, 39.88], [-8.42, 9.3, 38.45], [-6.59, 10.36, 35.43], [-6.59, 8.25, 34.01], [-8.42, 9.3, 32.59], [-6.61, 10.37, 29.56], [-6.6, 8.23, 28.17], [-8.43, 9.26, 26.76], [-4.77, 7.18, 47.15], [-4.77, 5.06, 45.73], [-6.6, 6.13, 44.31], [-4.76, 7.19, 41.3], [-4.76, 5.08, 39.88], [-6.59, 6.13, 38.45], [-4.76, 7.19, 35.43], [-4.76, 5.08, 34.01], [-6.59, 6.13, 32.59], [-4.77, 7.17, 29.59], [-4.76, 5.07, 28.16], [-6.59, 6.13, 26.73], [-8.43, 7.18, 47.15], [-8.43, 5.06, 45.73], [-10.25, 6.13, 44.31], [-8.42, 7.19, 41.3], [-8.42, 5.08, 39.88], [-10.25, 6.13, 38.45], [-8.42, 7.19, 35.43], [-8.42, 5.08, 34.01], [-10.25, 6.13, 32.59], [-8.44, 7.16, 29.58], [-8.43, 5.06, 28.14], [-10.26, 6.12, 26.7], [-1.11, 0.85, 47.15], [2.55, 5.06, 45.73], [0.72, 6.13, 44.31], [-1.1, 0.85, 41.3], [2.56, 5.08, 39.88], [0.73, 6.13, 38.45], [-1.1, 0.85, 35.43], [2.56, 5.08, 34.01], [0.73, 6.13, 32.59], [-1.12, 0.81, 29.56], [2.54, 5.05, 28.11], [0.71, 6.12, 26.7], [-1.11, 7.18, 47.15], [-1.11, 5.06, 45.73], [-2.94, 6.13, 44.31], [-1.1, 7.19, 41.3], [-1.1, 5.08, 39.88], [-2.93, 6.13, 38.45], [-1.1, 7.19, 35.43], [-1.1, 5.08, 34.01], [-2.93, 6.13, 32.59], [-1.1, 7.16, 29.58], [-1.11, 5.05, 28.14], [-2.94, 6.13, 26.73], [0.72, 4.02, 47.15], [0.72, 1.9, 45.73], [-1.1, 2.96, 44.31], [0.73, 4.02, 41.3], [0.73, 1.91, 39.88], [-1.1, 2.96, 38.45], [0.73, 4.02, 35.43], [0.73, 1.91, 34.01], [-1.1, 2.96, 32.59], [0.72, 4.02, 29.56], [0.71, 1.88, 28.16], [-1.11, 2.93, 26.76], [-2.94, 4.02, 47.15], [-2.94, 1.9, 45.73], [-4.76, 2.96, 44.31], [-2.93, 4.02, 41.3], [-2.93, 1.91, 39.88], [-4.76, 2.96, 38.45], [-2.93, 4.02, 35.43], [-2.93, 1.91, 34.01], [-4.76, 2.96, 32.59], [-2.93, 4.01, 29.57], [-2.94, 1.89, 28.15], [-4.78, 2.96, 26.77]], "relaxed_positions_A": [[-5.25, 8.47, 6.61], [-6.45, 3.86, 6.92], [-5.06, 11.33, 7.6], [-6.08, 6.33, 8.18], [-4.3, 9.52, 7.96], [-3.48, 7.75, 8.4], [-5.79, 9.0, 9.17], [-3.37, 10.38, 9.52], [-9.48, 5.48, 10.28], [-2.09, 6.84, 10.7], [-4.34, 8.13, 11.35], [-1.84, 9.51, 11.72], [-8.54, 6.33, 11.8], [-4.2, 10.86, 12.2], [-6.46, 12.16, 12.87], [-2.71, 7.21, 13.28], [-5.22, 8.63, 13.94], [-6.36, 3.68, 14.35], [-8.61, 4.98, 15.03], [-6.1, 6.34, 15.44], [-4.27, 9.51, 15.44], [-3.59, 7.69, 15.86], [-5.85, 8.99, 16.53], [-6.98, 4.04, 16.94], [-5.83, 11.8, 17.6], [-2.09, 6.85, 18.01], [-4.34, 8.15, 18.69], [-1.83, 9.51, 19.14], [-8.54, 6.34, 19.08], [-7.87, 4.55, 19.52], [-10.1, 5.85, 20.19], [-2.72, 7.19, 20.6], [-5.18, 8.63, 21.31], [-2.76, 9.99, 21.67], [-5.04, 11.28, 22.47], [-6.14, 6.34, 22.71], [-4.26, 9.48, 22.86], [-3.54, 7.67, 23.26], [-5.82, 8.84, 23.86], [-6.94, 4.14, 24.22], [0.85, 2.13, 6.61], [-7.67, 10.2, 6.92], [1.04, 4.99, 7.6], [-7.3, 12.66, 8.18], [1.8, 3.18, 7.96], [-8.36, 7.75, 8.4], [0.31, 2.67, 9.17], [-8.25, 10.38, 9.52], [0.28, 5.48, 10.28], [-6.97, 6.84, 10.7], [-9.22, 8.13, 11.35], [-6.72, 9.51, 11.72], [1.22, 6.33, 11.8], [1.9, 4.52, 12.2], [-0.36, 5.83, 12.87], [-7.59, 7.21, 13.28], [0.88, 2.3, 13.94], [-7.58, 10.02, 14.35], [1.15, 4.98, 15.03], [3.66, 6.34, 15.44], [1.83, 3.17, 15.44], [-8.47, 7.69, 15.86], [0.26, 2.66, 16.53], [-8.2, 10.38, 16.94], [0.27, 5.47, 17.6], [-6.97, 6.85, 18.01], [-9.22, 8.15, 18.69], [-6.7, 9.51, 19.14], [1.22, 6.35, 19.09], [1.89, 4.55, 19.51], [-0.35, 5.84, 20.18], [-7.6, 7.19, 20.6], [0.93, 2.34, 21.33], [-7.61, 10.04, 21.66], [1.05, 4.97, 22.43], [0.02, 0.07, 22.71], [-9.1, 9.55, 22.86], [-8.38, 7.74, 23.26], [0.37, 2.59, 23.93], [-8.12, 10.64, 24.17], [-0.37, 8.47, 6.61], [-1.57, 3.86, 6.92], [-3.84, 4.99, 7.6], [-1.2, 6.33, 8.18], [-3.08, 3.18, 7.96], [-2.26, 1.41, 8.4], [-4.57, 2.67, 9.17], [-2.15, 4.04, 9.52], [-4.6, 5.48, 10.28], [2.79, 6.84, 10.7], [0.54, 8.13, 11.35], [-0.62, 3.17, 11.72], [-3.66, 6.33, 11.8], [-2.98, 4.52, 12.2], [-5.24, 5.83, 12.87], [-1.49, 0.87, 13.28], [-0.34, 8.63, 13.94], [-1.48, 3.68, 14.35], [-3.73, 4.98, 15.03], [-1.22, 6.34, 15.44], [-3.05, 3.17, 15.44], [1.29, 7.69, 15.86], [-0.97, 8.99, 16.53], [-2.1, 4.04, 16.94], [-4.61, 5.47, 17.6], [-0.87, 0.51, 18.01], [-3.12, 1.81, 18.69], [-0.6, 3.17, 19.14], [-3.66, 6.34, 19.08], [-2.99, 4.55, 19.52], [-5.24, 5.84, 20.17], [-1.49, 0.86, 20.6], [-0.28, 8.61, 21.27], [-1.53, 3.68, 21.67], [-3.86, 4.92, 22.41], [-1.26, 6.33, 22.7], [-3.05, 3.15, 22.82], [-2.26, 1.38, 23.26], [-0.93, 8.8, 23.82], [-2.14, 4.2, 24.2], [-6.61, 3.99, 47.14], [-2.95, 8.21, 45.72], [-4.78, 9.27, 44.3], [-6.6, 4.0, 41.29], [-2.94, 8.22, 39.87], [-4.77, 9.28, 38.45], [-6.6, 4.0, 35.42], [-2.94, 8.22, 34.0], [-4.77, 9.28, 32.58], [-6.6, 4.01, 29.57], [-2.93, 8.23, 28.16], [-4.77, 9.27, 26.74], [-6.61, 10.33, 47.14], [-6.61, 8.21, 45.72], [-8.44, 9.27, 44.3], [-6.6, 10.33, 41.29], [-6.6, 8.22, 39.87], [-8.43, 9.28, 38.45], [-6.6, 10.33, 35.42], [-6.6, 8.22, 34.0], [-8.43, 9.28, 32.58], [-6.61, 10.35, 29.56], [-6.6, 8.22, 28.17], [-8.43, 9.24, 26.73], [-4.78, 7.16, 47.14], [-4.78, 5.04, 45.72], [-6.61, 6.1, 44.3], [-4.77, 7.16, 41.29], [-4.77, 5.05, 39.87], [-6.6, 6.11, 38.45], [-4.77, 7.16, 35.42], [-4.77, 5.05, 34.0], [-6.6, 6.11, 32.58], [-4.76, 7.16, 29.58], [-4.76, 5.05, 28.15], [-6.59, 6.12, 26.71], [-8.44, 7.16, 47.14], [-8.44, 5.04, 45.72], [-10.27, 6.1, 44.3], [-8.43, 7.16, 41.29], [-8.43, 5.05, 39.87], [-10.26, 6.11, 38.45], [-8.43, 7.16, 35.42], [-8.43, 5.05, 34.0], [-10.26, 6.11, 32.58], [-8.43, 7.14, 29.57], [-8.42, 5.04, 28.13], [-10.25, 6.11, 26.68], [-1.12, 0.82, 47.14], [2.54, 5.04, 45.72], [0.71, 6.1, 44.3], [-1.11, 0.83, 41.29], [2.55, 5.05, 39.87], [0.72, 6.11, 38.45], [-1.11, 0.83, 35.42], [2.55, 5.05, 34.0], [0.72, 6.11, 32.58], [-1.11, 0.8, 29.55], [2.55, 5.04, 28.1], [0.71, 6.11, 26.68], [-1.12, 7.16, 47.14], [-1.12, 5.04, 45.72], [-2.95, 6.1, 44.3], [-1.11, 7.16, 41.29], [-1.11, 5.05, 39.87], [-2.94, 6.11, 38.45], [-1.11, 7.16, 35.42], [-1.11, 5.05, 34.0], [-2.94, 6.11, 32.58], [-1.1, 7.15, 29.57], [-1.11, 5.04, 28.13], [-2.94, 6.12, 26.71], [0.71, 3.99, 47.14], [0.71, 1.87, 45.72], [-1.12, 2.93, 44.3], [0.72, 4.0, 41.29], [0.72, 1.88, 39.87], [-1.11, 2.94, 38.45], [0.72, 4.0, 35.42], [0.72, 1.88, 34.0], [-1.11, 2.94, 32.58], [0.73, 4.0, 29.55], [0.72, 1.88, 28.15], [-1.11, 2.92, 26.73], [-2.95, 3.99, 47.14], [-2.95, 1.87, 45.72], [-4.78, 2.93, 44.3], [-2.94, 4.0, 41.29], [-2.94, 1.88, 39.87], [-4.77, 2.94, 38.45], [-2.94, 4.0, 35.42], [-2.94, 1.88, 34.0], [-4.77, 2.94, 32.58], [-2.93, 4.0, 29.57], [-2.94, 1.88, 28.14], [-4.77, 2.95, 26.74]], "largest_force_eV_per_A": 0.058}, "run_times": ["structure search with the learned potential PET-MAD and D3 (216 atoms): 459 s on 16 vCPUs (Intel Xeon).", "r²SCAN+rVV10 potentials and edges of a bulk crystal in our DFT code, 2 runs (3 to 8 atoms): 5 to 6 s each on 16 vCPUs (AMD EPYC).", "HSE06 band edges of a bulk crystal in our DFT code, 2 runs (3 to 8 atoms): 8 s each on 16 vCPUs (AMD EPYC).", "r²SCAN+rVV10 relaxation of a slab in our DFT code, 3 runs (96 to 216 atoms): 71 to 594 s each on 16 vCPUs (AMD EPYC, Intel Xeon).", "r²SCAN+rVV10 single point of a slab in our DFT code, 3 runs (96 to 216 atoms): 112 to 307 s each on 16 vCPUs (AMD EPYC, Intel Xeon)."]}